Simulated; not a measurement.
{"formula": "Hf2Ag3", "space_group": "P4/nmm", "property": "Bader charges", "method": {"name": "r²SCAN, with Bader's analysis of the density", "program": "our DFT code", "known_error": "In our tests on over 100 crystals, our DFT code's and VASP's mean charges of an element differed by 0.01 e in the median, and by about 0.3 e at most, in perchlorates, where our DFT code's match a calculation with all the electrons."}, "notes": ["Sites are numbered by element in the order of the structure's list, and are given only where an element's atoms differ by 0.05 e or more.", "A Bader charge is not an oxidation state: in a salt it's usually smaller, and in an alloy it also counts how the atoms share the space.", "Our own script averages the atoms' charges, and gives any maximum of the density on a bond between two like atoms of a non-metal or metalloid to those atoms.", "Electrons between the atoms, as in an electride, count as an atom's unless the density has a maximum there.", "The values leave out spin–orbit coupling.", "The remaining notes are on the crystal's structure and ground state.", "r²SCAN can give a metal moments that are too large, or that the real one lacks, and can choose the wrong order."], "caution": "The crystal's structure or ground state is in some doubt; see the notes after the results.", "values": {"mean_charges_e": {"Hf": 1.18, "Ag": -0.77}, "charges_of_unlike_sites_e": {"Hf1": 0.84, "Hf2": 1.52}, "mean_basin_volumes_Å3": {"Hf": 16.6, "Ag": 20.1}, "electrons_outside_the_atoms_per_formula_unit": 0.06}, "structure": {"origin_choice": 2, "cell": {"a": 3.476, "c": 15.537}, "sites": [["Hf", "2c", 0.25, 0.25, 0.059], ["Hf", "2c", 0.25, 0.25, 0.6465], ["Ag", "2c", 0.25, 0.25, 0.2552], ["Ag", "2c", 0.25, 0.25, 0.4543], ["Ag", "2c", 0.25, 0.25, 0.8388]], "relaxed_in": "r²SCAN", "starting_structure": "a guess, made by putting other elements into a structure that a learned potential had relaxed, and scaling its cell"}, "ground_state": {"method": "r²SCAN", "program": "our DFT code", "energy_above_hull_meV_per_atom": 42, "magnetic_order": "antiferromagnetic", "kind_of_order_is_decided_in_this_method": false}, "notes_on_the_results": {"notes": ["The density has maxima away from the nuclei, whose 0.06 electrons per formula unit belong to no atom.", "The remaining notes are on the crystal's structure and ground state.", "The magnetic order is undecided, since the lowest states are too close to rank with confidence."]}, "run_times": {"this_property": ["Our DFT code, r²SCAN single point with Bader charges (20 atoms, 242 k-points, spin-polarised): 1.7 min on 16 vCPUs (Intel Xeon)."]}}